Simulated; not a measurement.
{"subject": "Segregation of Sc to the Σ5 (001) twist boundary of Cu (fcc)", "series": ["Guests at the Σ5 (001) twist boundary of Cu (fcc), in which the guest changes", "Sc at the grain boundaries of Cu (fcc), in which the boundary changes", "Sc at the Σ5 (001) twist boundary of fcc metals, in which the host changes"], "method": "Plane-wave PAW r²SCAN, at a cutoff of 450 eV, with no spin–orbit coupling, zero-point energy or entropy. The periodic cell has 150 sites and one guest for every 0.64 nm² of the boundary, 8.0 Å from its images. Its size is fixed, and its second boundary, whose atoms are held, is 14.6 Å away. The learned potential PET-MAD proposed forms at the boundary from 35 starts. r²SCAN relaxed 6 of those forms, mostly the likeliest to be lowest. The perfect crystal, in a cell of 108 sites, was searched likewise. The starts had the guest both on sites and in holes, and an atom that it replaces goes to the perfect crystal. The boundary has more symmetry than the whole cell, so some of the forms that were relaxed may be near copies. Only the lowest of any that match is listed. A guest beside a vacancy wasn't tried, and a large one may lie lower there. Relaxations ran to 0.015 eV/Å, looser than the program's default, on 6 k-points with a Gaussian smearing of 0.25 eV. Each energy is a single point on 33 k-points, at a smearing of 0.15 eV, with a search for lower electronic states, extrapolated to no smearing. In those the program solves a few k-points and interpolates to the rest, which isn't its default, and the search's trials take a coarser mesh. The other cells' meshes are about as dense. The other methods are such single points on r²SCAN's lowest structures, scaled to their own volume of Cu: PBEsol (360 eV, lengths × 0.9964) and RPBE (360 eV, lengths × 1.0269). Neighbours are an element's atoms up to 1.25 times as far as its nearest. A segregation energy is a form's energy less that of the guest's lowest form in the perfect crystal, so a negative one means that the boundary binds it. Whether the guest would dissolve or precipitate isn't tested.", "known_errors": "In our tests on 14 cases in metals, twice the area moved the lowest segregation energy by 0.04 eV on average (6% of the mean size, and at most 0.20 eV), and the change in the work of separation by 0.05 eV on average (5% of the mean size, and at most 0.39 eV). Harder searches on other potentials found a form over 0.05 eV lower, in the bulk or at the boundary, in none of 40 random cases, and on the faces in 1 of 40.", "lab_check": "This sort missed its lab check, of segregation energies in metals. Differences between guests' enthalpies in one metal were off by 0.43 eV, or 139% of their measured size. The median of three of our higher-energy boundaries stood for a polycrystal. Ours is the lowest site's energy at 0 K, while a measurement is made hot, and averages over many sites.", "clean_boundary": {"method": "r²SCAN", "crystal": "fcc", "sigma": 5, "disorientation_deg": 36.87, "energy_J_m2": 0.824, "excess_volume_A": 0.3, "work_of_separation_J_m2": 2.66, "roomiest_hole_radius_A": 1.87, "roomiest_hole_radius_in_the_bulk_A": 1.79, "repeat_in_coincidence_cells": 1, "found_by": "A search of 11,328 trials on interatomic potentials, ranked by the learned PET-MAD, varied the grains' slide, the boundary's number of atoms and its repeat, at the crystal's composition. r²SCAN relaxed the lowest candidates, and this is the lowest of those that ended soundly, or the simplest that ties with it. Another form lies within 3% of its energy."}, "doubts": ["Some of these results are doubtful; see the notes after them."], "in_the_perfect_crystal": [{"form": "in place of Cu", "r²SCAN": {"site_without_the_guest": {"neighbours": "12 Cu at a mean 2.53 Å", "Voronoi_volume_A3": 11.4}, "guest_to_neighbours_A": {"Cu": [2.61, 2.61, 2.61, 2.61, 2.61, 2.61, 2.62, 2.62, 2.62, 2.62, 2.62, 2.62]}, "guest_Voronoi_volume_A3": 12.6, "largest_move_of_the_host_A": 0.09, "guest_Bader_charge_e": 1.51}}], "at_the_boundary": [{"form": "in place of Cu, 2.9 Å from the plane (the tightest site)", "r²SCAN": {"site_without_the_guest": {"neighbours": "12 Cu at a mean 2.52 Å", "Voronoi_volume_A3": 11.3}, "guest_to_neighbours_A": {"Cu": [2.69, 2.7, 2.7, 2.7, 2.7, 2.7, 2.7, 2.7, 2.72, 2.72, 2.72, 2.73]}, "guest_Voronoi_volume_A3": 14.3, "largest_move_of_the_host_A": 1.18, "guest_Bader_charge_e": 1.58, "segregation_energy_eV": -0.7}}, {"form": "in place of Cu, 0.9 Å from the plane (the roomiest site)", "r²SCAN": {"site_without_the_guest": {"neighbours": "12 Cu at a mean 2.61 Å", "Voronoi_volume_A3": 13.0}, "guest_to_neighbours_A": {"Cu": [2.69, 2.69, 2.7, 2.7, 2.71, 2.71, 2.72, 2.72, 2.74, 2.74, 2.74, 2.74]}, "guest_Voronoi_volume_A3": 14.4, "largest_move_of_the_host_A": 0.14, "guest_Bader_charge_e": 1.58, "segregation_energy_eV": -0.7}}, {"form": "in place of Cu, 1.1 Å from the plane", "r²SCAN": {"site_without_the_guest": {"neighbours": "10 Cu at a mean 2.51 Å", "Voronoi_volume_A3": 12.2}, "guest_to_neighbours_A": {"Cu": [2.46, 2.63, 2.65, 2.66, 2.67, 2.71, 2.71, 2.72, 2.78, 2.82, 2.9]}, "guest_Voronoi_volume_A3": 14.4, "largest_move_of_the_host_A": 0.33, "guest_Bader_charge_e": 1.56, "segregation_energy_eV": -0.47}}], "lowest_form": {"segregation_energy_eV": {"r²SCAN": -0.7, "PBEsol": -0.63, "RPBE": -0.6}, "agreement": "The methods agree on the sign. In r²SCAN, PBEsol and RPBE the boundary binds the guest. They span 0.10 eV, or 14% of the largest."}, "cohesion": {"method": "The cell is parted at the weakest cut that was found for the clean boundary (others may be as weak) by 13 Å of vacuum, with a dipole correction, and relaxed. The change in the work of separation is the guest's energy on the faces less that in its lowest form at the boundary (Rice and Wang's measure), so a positive one strengthens it and a negative one embrittles it. This is ideal brittle parting, with no plasticity, and it matters only as far as the guest gathers there. r²SCAN relaxed 3 of the potential's forms on the faces.", "lab_check": "This sort passed its lab check, of the sign of a guest's effect on cohesion in metals. Most of those measurements are loose, and the size of the change is unchecked.", "with_the_guest_in_its_lowest_form_on_or_just_under_either_face": {"form": "in place of Cu, 0.5 Å beyond the outermost plane of a face", "r²SCAN": {"site_without_the_guest": {"neighbours": "8 Cu at a mean 2.51 Å"}, "guest_off_that_site_A": 0.47, "guest_to_neighbours_A": {"Cu": [2.72, 2.72, 2.72, 2.72, 2.77, 2.77, 2.77, 2.77]}, "largest_move_of_the_host_A": 0.17, "guest_Bader_charge_e": 1.55, "change_in_work_function_eV": -0.46, "segregation_energy_eV": -0.67}, "change_in_work_of_separation_eV_per_guest": {"r²SCAN": 0.02, "PBEsol": -0.02, "RPBE": 0.28}, "at_this_coverage": {"r²SCAN": {"J_m2": 0.01, "percent_of_the_clean_work": 0.2}}, "agreement": "In RPBE it raises the work of separation of the boundary. In r²SCAN and PBEsol the value is within 0.05 eV of zero. They span 0.30 eV, or 107% of the largest."}, "with_the_guest_left_where_that_cut_finds_it": "That cut misses the guest, which stays 1.6 Å under a face."}, "structure": {"about": "The lowest form at the boundary, relaxed in r²SCAN, in Å, from the guest outwards. The boundary is normal to z.", "cell": [[5.654, 5.654, 0.0], [-5.654, 5.654, 0.0], [-2.822, -0.526, 27.417]], "atoms": "Sc 0.00 0.00 0.00; Cu 0.56 -1.68 2.02; Cu 1.68 0.58 2.03; Cu -1.69 -0.56 2.03; Cu 0.56 1.72 -2.00; Cu 1.72 -0.56 -2.01; Cu -0.57 1.69 2.03; Cu -1.72 0.56 -2.00; Cu -0.57 -1.72 -2.00; Cu 2.40 1.27 -0.21; Cu -2.40 -1.26 -0.21; Cu 1.27 -2.40 -0.21; Cu -1.27 2.40 -0.21; Cu -1.03 -3.27 -0.11; Cu 1.02 3.27 -0.11; Cu 3.27 -1.03 -0.12; Cu -3.28 1.03 -0.12; Cu 0.00 0.01 3.75; Cu 0.00 0.00 -3.77; Cu -2.83 -2.82 1.80; Cu -2.83 2.83 1.80; Cu 4.06 0.62 1.57; Cu 0.62 -4.06 1.57; Cu -4.07 -0.62 1.57; Cu -0.63 4.07 1.57; Cu 3.97 0.58 -1.99; Cu -0.59 3.97 -1.99; Cu 2.82 2.83 -2.04; Cu 0.58 -3.98 -1.99; Cu -3.98 -0.59 -1.99; Cu 2.83 -2.83 -2.04; Cu 2.32 -1.13 3.70; Cu -1.14 -2.32 3.70; Cu -2.33 1.14 3.70; Cu 1.13 2.34 3.70; Cu 2.26 1.13 -3.79; Cu -1.13 2.26 -3.79; Cu -2.26 -1.13 -3.79; Cu 1.13 -2.26 -3.79; Cu 1.16 -3.37 3.78; Cu -3.37 -1.15 3.78; Cu 3.37 1.17 3.78; Cu -1.16 3.38 3.78; Cu 1.12 3.40 -3.81; Cu 3.40 -1.13 -3.81; Cu -3.41 1.12 -3.81; Cu -1.13 -3.41 -3.81; Cu 5.65 0.00 -0.24; Cu 0.56 -1.68 5.50; Cu 1.69 0.57 5.50; Cu -1.69 -0.55 5.51; Cu -0.56 1.70 5.50; Cu -1.69 0.56 -5.57; Cu 1.69 -0.56 -5.57; Cu -0.56 -1.70 -5.57; Cu 0.56 1.69 -5.58; Cu -5.66 0.01 3.54; Cu -0.55 -3.96 5.50; Cu 3.97 -0.54 5.49; Cu 5.65 0.00 -3.79; Cu -3.98 0.56 5.50; Cu 0.55 3.98 5.49; Cu -2.83 -2.82 5.53; Cu -2.83 2.84 5.53; Cu 2.83 2.82 -5.57; Cu 2.82 -2.83 -5.57; Cu -0.56 3.95 -5.58; Cu 3.96 0.56 -5.58; Cu -3.96 -0.56 -5.58; Cu 0.56 -3.96 -5.60; Cu 0.00 0.01 7.28; Cu 0.00 -0.01 -7.36; Cu -1.13 -2.25 7.29; Cu 2.26 -1.12 7.29; Cu -2.26 1.14 7.28; Cu 1.13 2.28 7.28; Cu -2.26 -1.14 -7.35; Cu 1.13 -2.26 -7.36; Cu -1.14 2.26 -7.36; Cu 2.27 1.13 -7.36; Cu 1.13 -3.39 7.29; Cu -3.40 -1.12 7.29; Cu 3.40 1.14 7.29; Cu -1.13 3.41 7.29; Cu 3.39 -1.14 -7.35; Cu -3.38 1.13 -7.37; Cu 1.13 3.39 -7.37; Cu -1.14 -3.39 -7.37; Cu -5.65 0.01 7.29; Cu -1.69 -0.56 9.06; Cu 1.70 0.58 9.06; Cu -0.57 1.71 9.06; Cu 0.57 -1.68 9.07; Cu 0.57 1.69 -9.10; Cu 5.65 -0.01 -7.37; Cu -1.70 0.53 -9.16; Cu -0.59 -1.69 -9.16; Cu 1.72 -0.58 -9.16; Cu -2.83 -2.82 9.06; Cu -0.56 -3.94 9.07; Cu -2.83 2.84 9.06; Cu 3.96 -0.55 9.07; Cu -3.96 0.57 9.07; Cu 0.57 3.97 9.08; Cu 0.57 -3.96 -9.10; Cu -3.93 -0.58 -9.16; Cu 3.95 0.53 -9.16; Cu 2.84 -2.81 -9.16; Cu -0.59 3.96 -9.16; Cu 2.84 2.85 -9.16; Cu 0.00 0.02 10.85; Cu 0.07 0.01 -10.89; Cu -2.26 1.14 10.84; Cu -1.14 -2.25 10.85; Cu 2.27 -1.12 10.85; Cu 1.13 2.26 10.85; Cu -1.11 2.19 -10.89; Cu 1.06 -2.29 -10.89; Cu 2.24 1.19 -10.90; Cu -2.26 -1.14 -11.11; Cu -3.38 -1.12 10.85; Cu 1.13 -3.39 10.85; Cu -1.14 3.40 10.85; Cu 1.06 3.36 -10.89; Cu -3.41 1.19 -10.90; Cu 3.39 -1.14 -11.11; Cu -2.26 -4.51 10.84; Cu 4.55 2.19 -10.89; Cu -5.65 0.02 10.85; Cu 5.72 0.01 -10.89; Cu 0.57 -1.68 12.58; Cu -1.70 -0.53 12.64; Cu -0.59 1.70 12.64; Cu 1.72 0.59 12.64; Cu 0.56 1.67 -12.83; Cu -0.59 -0.66 -13.04; Cu -3.93 0.59 12.64; Cu 3.95 -0.53 12.64; Cu -2.82 2.81 12.64; Cu -0.59 -3.95 12.64; Cu -2.82 -2.84 12.64; Cu 1.72 -1.65 -13.05; Cu -2.76 0.52 -13.05; Cu 2.89 0.52 -13.05; Cu 0.56 -3.98 -12.83; Cu -5.08 -1.68 12.58; Cu 1.72 4.00 -13.05; Cu 3.89 2.82 -13.05; Cu 3.89 -2.83 -13.05; Cu 5.07 -0.66 -13.04"}, "notes_on_the_results": {"doubts": ["A form that counts at the boundary moves three or more of the host's atoms by over 0.6 Å in this narrow cell, so its energy may depend on the coverage. "]}, "run_times": ["relaxations with the learned potential PET-MAD, which propose the guest's sites, 3 runs (108 to 150 atoms): 106 to 222 s each on 16 vCPUs (AMD EPYC, Intel Xeon).", "r²SCAN relaxation, 4 runs (108 to 109 atoms): 95 to 182 s each on 8 vCPUs (AMD EPYC).", "r²SCAN single point, with a search for lower electronic states, in the DFT code, 10 runs (108 to 150 atoms): 354 to 2,958 s each on 16 vCPUs (AMD EPYC, Intel Xeon, Intel Xeon 6975P-C, Intel Xeon Platinum 8259CL).", "PBEsol stresses of the perfect crystal, for its lattice, in the DFT code (1 atoms): 4 s on 16 vCPUs (AMD EPYC).", "PBEsol single point, with a search for lower electronic states, in the DFT code, 2 runs (108 atoms): 319 to 653 s each on 8 vCPUs (AMD EPYC).", "RPBE stresses of the perfect crystal, for its lattice, in the DFT code (1 atoms): 5 s on 16 vCPUs (AMD EPYC).", "RPBE single point, with a search for lower electronic states, in the DFT code, 2 runs (108 atoms): 466 to 595 s each on 8 vCPUs (AMD EPYC, Intel Xeon).", "r²SCAN relaxation (150 atoms): 11 s on one H200.", "r²SCAN relaxation, 7 runs (150 atoms): 108 to 294 s each on 16 vCPUs (AMD EPYC, AMD EPYC 9755, Intel Xeon, Intel Xeon 6975P-C).", "r²SCAN relaxation, 6 runs (150 to 151 atoms): 10 to 17 s each on one H100.", "PBEsol single point, with a search for lower electronic states, in the DFT code, 3 runs (150 atoms): 26 to 38 s each on one H100.", "PBEsol single point, with a search for lower electronic states, in the DFT code (150 atoms): 820 s on 16 vCPUs (AMD EPYC).", "RPBE single point, with a search for lower electronic states, in the DFT code, 3 runs (150 atoms): 28 to 46 s each on one H100.", "RPBE single point, with a search for lower electronic states, in the DFT code (150 atoms): 862 s on 16 vCPUs (AMD EPYC).", "r²SCAN single point, with a search for lower electronic states, in the DFT code, 2 runs (150 atoms): 74 to 77 s each on one H100.", "PBEsol single point, with a search for lower electronic states, in the DFT code (150 atoms): 29 s on one H200.", "RPBE single point, with a search for lower electronic states, in the DFT code (150 atoms): 31 s on one H200."]}